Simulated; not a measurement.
{"formula": "Ba3YB24", "space_group": "P4/mmm", "property": "Bader charges", "method": {"name": "r²SCAN, with Bader's analysis of the density", "program": "our DFT code", "known_error": "In our tests on over 100 crystals, our DFT code's and VASP's mean charges of an element differed by 0.01 e in the median, and by about 0.3 e at most, in perchlorates, where our DFT code's match a calculation with all the electrons."}, "notes": ["Sites are numbered by element in the order of the structure's list, and are given only where an element's atoms differ by 0.05 e or more.", "A Bader charge is not an oxidation state: in a salt it's usually smaller, and in an alloy it also counts how the atoms share the space.", "Our own script averages the atoms' charges, and gives any maximum of the density on a bond between two like atoms of a non-metal or metalloid to those atoms.", "Electrons between the atoms, as in an electride, count as an atom's unless the density has a maximum there."], "structure": {"cell": {"a": 4.217, "c": 16.887}, "sites": [["Ba", "1a", 0, 0, 0], ["Ba", "2g", 0, 0, 0.2514], ["Y", "1b", 0, 0, 0.5], ["B", "2h", 0.5, 0.5, 0.0521], ["B", "2h", 0.5, 0.5, 0.2008], ["B", "2h", 0.5, 0.5, 0.3045], ["B", "2h", 0.5, 0.5, 0.4517], ["B", "8t", 0.2023, 0.5, 0.3795], ["B", "8t", 0.2044, 0.5, 0.1264]], "relaxed_in": "r²SCAN", "starting_structure": "a guess, made by putting other elements into another crystal's structure, and relaxing or resizing it with learned potentials"}, "values": {"mean_charges_e": {"Ba": 1.41, "Y": 1.99, "B": -0.26}, "charges_of_unlike_sites_e": {"B1": -0.23, "B2": -0.24, "B3": -0.2, "B4": -0.36, "B5": -0.28, "B6": -0.24}, "mean_basin_volumes_Å3": {"Ba": 21.6, "Y": 15.6, "B": 9.2}}, "ground_state": {"method": "r²SCAN", "program": "our DFT code", "energy_above_hull_meV_per_atom": 0, "magnetic_order": "none"}, "run_times": {"this_property": ["Our DFT code, r²SCAN single point with Bader charges (28 atoms, 288 k-points): 14 s on 16 vCPUs (AMD EPYC)."]}}